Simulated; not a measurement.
{"formula": "ScMn4Si2", "space_group": "Cmmm", "property": "plasma frequency and Fermi velocity", "method": {"name": "r²SCAN", "program": "The DFT code and BoltzTraP2 26.3.1", "known_error": "In our tests on 28 metals, its plasma frequencies missed the measured ones by 13% in the median and were mostly too high, most of all in the magnets Fe and FeSn, at 1.7 and 2.6 times the measured."}, "notes": ["BoltzTraP2 interpolated the bands from 480 irreducible k-points. The sums over the Fermi surface are at 300 K, without spin–orbit coupling. The plasma frequency is Drude's, unscreened. All electrons are taken to have one mean free path λ, which isn't calculated. Correlations that make electrons heavier are left out.", "These are the figures of the magnetic order that is given, and can change much with that order.", "The remaining notes are on the crystal's structure and ground state.", "r²SCAN can give a metal moments that are too large, or that the real one lacks, and can choose the wrong order.", "r²SCAN's large moments on Mn made several metals' volumes over 5% too large in our tests."], "caution": "The crystal's structure or ground state is in some doubt; see the notes after the results.", "values": {"plasma_frequency_eV": 2.13, "rms_fermi_velocity_1e5_m_per_s": 2.71, "resistivity_times_mean_free_path_1e-16_ohm_m2": 31.3, "lowest_plasma_frequency_eV": 0.89, "highest_plasma_frequency_eV": 2.74, "resistivity_times_mean_free_path_along_best_axis_1e-16_ohm_m2": 18.6, "resistivity_times_mean_free_path_along_worst_axis_1e-16_ohm_m2": 161}, "structure": {"cell": {"a": 3.736, "b": 14.125, "c": 3.874}, "sites": [["Sc", "2a", 0, 0, 0], ["Mn", "4i", 0, 0.3156, 0], ["Mn", "4j", 0, 0.1868, 0.5], ["Si", "4j", 0, 0.4181, 0.5]], "relaxed_in": "r²SCAN", "starting_structure": "a guess, made by putting other elements into a structure that a learned potential had relaxed, and scaling its cell"}, "ground_state": {"method": "r²SCAN", "program": "dft", "energy_above_hull_meV_per_atom": 81, "magnetic_order": "antiferromagnetic"}, "notes_on_the_results": {"notes": ["The plasma frequency is 2.74 eV along a, 2.32 along c and 0.89 along b, with a root mean square of 2.13. On their own k-mesh, these sums have 0.35 states per eV and atom at the Fermi level.", "The resistivity times λ is 18.6 × 10⁻¹⁶ Ω m² along a, 28.0 along c and 161 along b, with a harmonic mean of 31.3.", "The remaining notes are on the crystal's structure and ground state.", "Another structure of this formula, one built by analogy with a form of ScFe₄Si₂, in space group P4_2/mnm, lies 47 meV per atom below the crystal."]}, "run_times": {"this_property": ["r²SCAN single point with band energies, 5 runs (14 atoms, 540 k-points, spin-polarised): from 15 s (bands at 84 k-points) to 82 s (bands at 320 k-points) on 16 vCPUs, summing to 3.8 min.", "BoltzTraP2, band interpolation and Boltzmann transport, 3 runs (14 atoms): from 3 s (16 bands, 84 irreducible k-points) to 5 s (20 bands, 480 irreducible k-points) on 4 vCPUs (Intel Xeon), summing to 12 s.", "Together these used 61 vCPU-minutes."]}}